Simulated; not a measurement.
{"film": "amorphous In–Ga–Zn oxide (In:Ga:Zn = 10:1:1)", "defect": "an oxygen vacancy", "series": "Oxygen vacancies in amorphous In–Ga–Zn oxide (In:Ga:Zn = 10:1:1), from site to site", "method": "Plane-wave PAW DFT in our DFT code, at the one k-point (¼, ¼, ¼) and at the film's own fixed lattice. r²SCAN found the structures, with the middle of a smooth cutoff at 330 eV in the searches and then at 540 eV. HSE06, DD-PBE0 and HISS are single points at those structures, at 510 eV. DD-PBE0 has 1/ε∞ = 0.25 of exact exchange, by the film's calculated ε∞, and HISS is a double range-separated hybrid. An even number of electrons was relaxed without spin, and then tested for a lower magnetic state in r²SCAN, but in the hybrids only at saddles with a narrow gap. \"HSE06, relaxed\" is no single point, but has each structure converged again in HSE06. At each charge DFT relaxed starting structures about the site, and for a full shell that stayed there a learned potential proposed more. The lowest form at the site was taken, which needn't be the lowest in the cell. Where hops were searched, it then settled, step by step, into any lower minimum that it reaches with its electrons kept, either over less than 0.2 eV or, if that minimum is no hop away, by a way no higher than its lowest hop. Values are for the settled form unless they say otherwise. A vacancy lies at that O site of the perfect film which is left over when all O are matched to those by the least movement, so it can move while trapped electrons stay on some of the same metals. An ionised one often settles at another site, and its main level then includes that move. Annealing, which wasn't done, would let an ionised one find lower sites and the glass close up further about it, and so raise its levels. A hop moves an O or H by over 1.5 Å to another site, or changes what an H is bonded to. It keeps any trapped electrons at every minimum and saddle on its way, and in r²SCAN has a barrier back of at least 0.15 eV. Its barrier is r²SCAN's highest saddle over the start, with no zero-point energy or correction for images. Where it has several, those within 0.1 eV of that one were tested too, and some lower ones, as where its prefactor is large. Its rate adds the waiting time over any of them that lengthens the wait by a quarter or more in some method. An untested one may still be the slowest. A rate is along that one way, and counts no time in any minimum but the start. A hop's end may fall further. A single hop may be undone, so these aren't the activation energies of diffusion. Climbing-image nudged elastic bands (NEBs) ran towards the likeliest neighbouring minima. A saddle was sought at each hump, and any that converged was relaxed down both sides, until saddles, or NEBs with no hump, joined the two ends, or a few rounds had run. The lowest hops found are given, with each sort of end in turn. Rates are from harmonic transition-state theory with quantum modes and no thermal expansion, times Skodje and Truhlar's tunnelling factor for a parabolic barrier. A prefactor is one saddle's rate divided by exp(−barrier/kT), so it includes the zero-point energy, which the barrier leaves out. Every method's rate has r²SCAN's prefactor, in which any other mode within 15 cm⁻¹ of zero counts as 15. The modes are the whole cell's, at the lower cutoff. Structures and charges are r²SCAN's. In, Ga and Zn count as bonded to O within 2.65, 2.35 and 2.5 Å, and to H within 2.45, 2.2 and 2.25. A bond to O is broken or made if it passes that by 0.15 Å on both sides. Coordinates are in Å from the O, the vacant site, the H or the middle of two H.", "film's_making": "The film is modelled by 7 cubic, periodic and stoichiometric cells of 177 atoms, with no surface and no hydrogen of their own. A learned potential cooled each from a melt, at 30 K/ps from 1,900 to 700 K, at no pressure. Most compositions were cooled more slowly, but those like this one then tend to crystallise. 1 more of this film's cells was dropped for beginning to crystallise. r²SCAN relaxed the cells to zero pressure, though a cube keeps a shear stress of about 1 GPa, and aged them: it put a vacancy (neutral, and +2) or a proton at each O, or a hydride beside each metal atom, relaxed, undid that and relaxed again, and kept any form that was over 0.04 eV lower with no O–O or metal–metal bond. A wider search can still find lower ones. A sputtered or ALD film isn't made so, and its structure may differ.", "known_errors": "At 34 sites r²SCAN's search was repeated with twice the effort and another seed. Of their 50 lowest barriers, 37 stayed within 0.05 eV. The rest moved by a median of 24%, and three several-fold, mostly as the defect began in another form. At the full cutoff and with opposite finite differences, 12 hops' r²SCAN prefactors moved by 0.08 of a decade (root mean square; 20%), but the harmonic approximation itself wasn't tested. Converged again in cells eight times as large, in r²SCAN at the lower cutoff, 61 barriers moved by 0.10 eV (root mean square; 12% of their mean), and most where the defect rearranges the film widely. Nine more had saddles whose filled level lay over r²SCAN's conduction edge or within 0.3 eV of it, and at least four of those ionised. Even with their electrons kept at the defect, the nine fell by 25% on average (17% in HSE06 at those structures), and two by over 75%. At the same structures, 31 r²SCAN barriers differed in VASP by 0.05 eV (root mean square; 6%). Against the RPA at the same structures, 36 barriers of defects with H were on average 12% lower in r²SCAN, and 7 to 8% in HSE06 and DD-PBE0, while HISS's scattered by 12%. For 24 of bare vacancies, the root mean square difference was 5% in HSE06 and DD-PBE0, 10% in r²SCAN and 14% in HISS. ", "lab_check": "We found no measured barrier or rate that is known to be this defect's, so these values are unchecked. Models of films' anneals and transistors' drift that were built on like calculations have missed their tests against measurements.", "cell": {"atoms": "In60 Ga6 Zn6 O105", "side_Å": 13.35, "film's_density_g/cm³": 6.57}, "site": "cell 5, site 95 (In3Ga), an O that was chosen at random, apart from its cell's others", "charges": [{"charge": "+2", "start": {"vacant_O_site_in_the_perfect_film,_which_isn't_the_chosen_one": {"its_metals_(and_how_many_O_each_has)": "In at 1.97 Å (5 O), In at 2.10 Å (6 O), In at 2.20 Å (5 O)", "Bader_charge_e": -1.25, "electron's_potential_energy_over_the_mean_at_O_eV": 0.38}}, "search": "25 relaxations at neighbouring places, 76 NEBs and 79 saddles", "hops": [{"hop": "the vacancy moves", "saddles_on_the_way": 1, "film's_change": {"furthest_move": "O by 2.00 Å", "move_over_0.5_Å": "6 O, 2 In and 1 Zn", "bonds_broken": "5 In–O and 1 Zn–O", "bonds_made": "5 In–O and 1 Zn–O"}, "saddle": {"its_unstable_mode_moves_most": "O", "moving_O's_metals": "In at 2.11 Å (5 O), In at 2.31 Å (5 O), In at 2.43 Å (6 O)", "atoms_within_3.5_Å_of_the_moving_O_xyz": "O 0.00 0.00 0.00; In 1.23 -1.36 1.04; In 1.55 1.72 -0.05; In -1.75 -0.74 -1.51; O 2.80 0.05 -0.12; In -0.35 1.04 2.70; O -2.74 -1.30 0.32; O -1.73 2.10 1.38; O 1.24 2.15 1.93; Zn 0.00 1.33 -2.96; O 0.31 3.08 -1.03; O 2.10 -2.54 -0.45; O -0.09 -2.89 1.76; O -0.69 -2.49 -2.26; In 2.73 -1.08 -1.91; In -3.24 0.63 1.16"}, "end": {"metals_about_the_emptied_site": "In2Zn"}, "end_over_the_start_eV": {"r²SCAN": 0.09, "HSE06": 0.08, "DD-PBE0": 0.08, "HISS": 0.09, "HSE06, relaxed": 0.08}, "barrier_eV": {"r²SCAN": 0.58, "HSE06": 0.73, "DD-PBE0": 0.73, "HISS": 0.92, "HSE06, relaxed": 0.74}, "barrier's_range_across_methods": {"eV": 0.34, "percent_of_their_mean": 46}, "notes": ["It has no rates, as the start or the saddle has another imaginary mode, or the saddle none."]}, {"hop": "the vacancy moves", "saddles_on_the_way": 2, "at_the_highest": "a rearrangement on the way", "film's_change": {"furthest_move": "O by 1.53 Å", "move_over_0.5_Å": "1 O and 1 Ga", "bonds_broken": "1 In–O and 1 Ga–O", "bonds_made": "3 In–O and 1 Ga–O"}, "saddle": {"its_unstable_mode_moves_most": "O", "moving_O's_metals": "In at 1.98 Å (5 O), In at 2.01 Å (4 O)", "atoms_within_3.5_Å_of_the_moving_O_xyz": "O 0.00 0.00 0.00; In 1.62 0.90 -0.68; In -1.99 -0.23 0.24; O -2.17 1.63 1.19; In -0.35 2.77 1.07; O 3.01 -0.08 0.69; O -2.62 0.76 -1.52; O 2.20 -0.53 -2.15; O 0.95 1.80 2.42; O -2.32 -1.81 1.46; O 1.42 3.10 0.00", "imaginary_wavenumber_cm⁻¹": 117}, "end": {"metals_about_the_emptied_site": "In2Ga"}, "end_over_the_start_eV": {"r²SCAN": 0.49, "HSE06": 0.58, "DD-PBE0": 0.58, "HISS": 0.65, "HSE06, relaxed": 0.61}, "barrier_eV": {"r²SCAN": 0.76, "HSE06": 0.86, "DD-PBE0": 0.86, "HISS": 0.96, "HSE06, relaxed": 0.89}, "barrier's_range_across_methods": {"eV": 0.2, "percent_of_their_mean": 23}, "zero-point_change_eV": -0.03, "other_saddles_that_slow_it": [{"over_r²SCAN's_highest_eV": {"r²SCAN": 0.0, "HSE06": 0.02, "DD-PBE0": 0.02, "HISS": 0.08}, "imaginary_wavenumber_cm⁻¹": 131, "zero-point_change_eV": -0.04, "prefactor_THz": {"100 °C": 50.0, "250 °C": 44.0, "400 °C": 42.0}}], "rates": {"100 °C": {"prefactor_THz": 7.0, "log10_of_the_rate_per_second": {"r²SCAN": 2.5, "HSE06": 1.1, "DD-PBE0": 1.1, "HISS": -0.5, "HSE06, relaxed": 0.7}, "range_in_decades": 3.0}, "250 °C": {"prefactor_THz": 6.2, "log10_of_the_rate_per_second": {"r²SCAN": 5.4, "HSE06": 4.4, "DD-PBE0": 4.4, "HISS": 3.3, "HSE06, relaxed": 4.1}, "range_in_decades": 2.1}, "400 °C": {"prefactor_THz": 6.0, "log10_of_the_rate_per_second": {"r²SCAN": 7.0, "HSE06": 6.2, "DD-PBE0": 6.2, "HISS": 5.4, "HSE06, relaxed": 6.0}, "range_in_decades": 1.6}}, "notes": ["Its rates count the other saddle given too, while the barrier and the prefactor beside them are those of r²SCAN's highest alone. A height over it is from single points at both saddles, as the search left them, with spin tested only at a narrow gap. Relaxed HSE06 takes HSE06's."]}, {"hop": "the vacancy moves", "saddles_on_the_way": 1, "film's_change": {"furthest_move": "O by 2.24 Å", "move_over_0.5_Å": "5 O and 1 In", "bonds_broken": "4 In–O", "bonds_made": "4 In–O"}, "saddle": {"its_unstable_mode_moves_most": "O", "moving_O's_metals": "In at 2.11 Å (5 O), In at 2.29 Å (5 O), In at 2.48 Å (6 O), In at 2.61 Å (6 O)", "atoms_within_3.5_Å_of_the_moving_O_xyz": "O 0.00 0.00 0.00; In 2.01 -0.56 0.29; In -0.78 -1.23 1.76; In -0.68 0.20 -2.38; In 0.32 1.84 1.82; O -1.61 0.62 2.01; O 1.02 -2.24 1.38; O 1.26 1.22 -2.23; In -2.49 1.65 0.29; O -0.96 3.02 0.58; O 1.46 0.46 2.97; O -2.22 1.62 -1.97; O 2.04 2.62 1.01; O 2.79 -1.62 -1.33", "imaginary_wavenumber_cm⁻¹": 76}, "end": {"metals_about_the_emptied_site": "In4"}, "end_over_the_start_eV": {"r²SCAN": 1.01, "HSE06": 1.05, "DD-PBE0": 1.05, "HISS": 1.09, "HSE06, relaxed": 1.08}, "barrier_eV": {"r²SCAN": 1.18, "HSE06": 1.35, "DD-PBE0": 1.34, "HISS": 1.55, "HSE06, relaxed": 1.39}, "barrier's_range_across_methods": {"eV": 0.37, "percent_of_their_mean": 27}, "zero-point_change_eV": -0.06, "rates": {"100 °C": {"prefactor_THz": 23.0, "log10_of_the_rate_per_second": {"r²SCAN": -2.5, "HSE06": -4.8, "DD-PBE0": -4.8, "HISS": -7.5, "HSE06, relaxed": -5.4}, "range_in_decades": 5.0}, "250 °C": {"prefactor_THz": 19.0, "log10_of_the_rate_per_second": {"r²SCAN": 1.9, "HSE06": 0.3, "DD-PBE0": 0.3, "HISS": -1.6, "HSE06, relaxed": -0.1}, "range_in_decades": 3.6}, "400 °C": {"prefactor_THz": 18.0, "log10_of_the_rate_per_second": {"r²SCAN": 4.4, "HSE06": 3.2, "DD-PBE0": 3.2, "HISS": 1.7, "HSE06, relaxed": 2.8}, "range_in_decades": 2.8}}}]}, {"charge": "0", "start": {"vacant_O_site_in_the_perfect_film": {"its_metals_(and_how_many_O_each_has)": "Ga at 1.86 Å (4 O), In at 2.20 Å (6 O), In at 2.28 Å (5 O), In at 2.61 Å (6 O)", "Bader_charge_e": -1.31, "electron's_potential_energy_over_the_mean_at_O_eV": -0.4}, "trapped_electrons": {"of_the_highest_filled_level": "Ga with 3 O has 22% (and gains 0.73 e), In with 5 O has 12% (and gains 0.40 e)", "closest_of_those_metals": "Ga–In at 2.90 Å, against 3.37 in the perfect film"}}, "search": "14 relaxations at neighbouring places, 15 NEBs and 16 saddles", "ionising": "It can give electrons to the conduction band. In r²SCAN the lowest such way found has its top 0.37 eV over the start. That is only an upper bound, and has no rate, since the band lies well over its true edge at this k-point. That way is lower than any hop that was found at this charge, so in r²SCAN it would probably ionise first.", "hops": [{"hop": "the vacancy moves", "saddles_on_the_way": 1, "film's_change": {"furthest_move": "O by 3.00 Å", "move_over_0.5_Å": "1 O and 1 In", "bonds_broken": "4 In–O", "bonds_made": "2 In–O and 1 Ga–O"}, "saddle": {"its_unstable_mode_moves_most": "O", "moving_O's_metals": "In at 2.02 Å (5 O), In at 2.06 Å (5 O)", "atoms_within_3.5_Å_of_the_moving_O_xyz": "O 0.00 0.00 0.00; In -1.91 0.66 -0.07; In 0.84 -1.04 1.58; Ga 0.75 2.43 -0.03; O 2.64 -0.84 0.55; O -1.57 0.03 -2.38; O 0.56 2.21 -1.83; In 0.43 0.39 -2.90; In -1.30 -2.05 -1.74; O -2.96 -1.25 -0.11; O -0.63 -0.82 3.09; O 0.61 -2.19 -2.53", "imaginary_wavenumber_cm⁻¹": 231}, "end": {"trapped_electrons": {"of_the_highest_filled_level": "In with 3 O has 23% (and gains 0.82 e), In with 5 O has 6% (and gains 0.20 e)", "closest_of_those_metals": "In–In at 3.05 Å, against 3.35 in the perfect film"}, "metals_about_the_emptied_site": "In4"}, "end_over_the_start_eV": {"r²SCAN": -0.53, "HSE06": -0.56, "DD-PBE0": -0.56, "HISS": -0.51, "HSE06, relaxed": -0.56}, "barrier_eV": {"r²SCAN": 1.36, "HSE06": 1.53, "DD-PBE0": 1.59, "HISS": 1.9, "HSE06, relaxed": 1.52}, "barrier's_range_across_methods": {"eV": 0.54, "percent_of_their_mean": 34}, "zero-point_change_eV": -0.06, "rates": {"100 °C": {"prefactor_THz": 450.0, "log10_of_the_rate_per_second": {"DD-PBE0": -6.8}}, "250 °C": {"prefactor_THz": 380.0, "log10_of_the_rate_per_second": {"DD-PBE0": -0.7}}, "400 °C": {"prefactor_THz": 360.0, "log10_of_the_rate_per_second": {"DD-PBE0": 2.7}}}, "notes": ["At the saddle, in r²SCAN, HSE06, HISS and relaxed HSE06, the highest filled level lies over the conduction edge or within 0.3 eV of it, so in a larger cell the band may take its electrons."]}]}], "note_on_the_runs": "A run of rough relaxations has up to four, with the time of all and the steps of the longest.", "run_times": ["rough r²SCAN relaxations of a search, in our DFT code, 8 runs (176 atoms): 84 to 715 s each on 8 vCPUs (AMD EPYC, Intel Xeon).", "rough r²SCAN bands, with their saddles and descents, in our DFT code, 91 runs (176 atoms): 92 to 3,361 s each on 8 vCPUs (AMD EPYC, Intel Xeon).", "rough r²SCAN relaxations of a search, in our DFT code, 6 runs (176 atoms): 638 to 1,440 s each on 4 vCPUs (AMD EPYC, Intel Xeon).", "r²SCAN saddle search and single point, in our DFT code, 5 runs (176 atoms): 375 to 1,253 s each on 8 vCPUs (AMD EPYC, Intel Xeon).", "single points in HSE06, DD-PBE0, HISS, with the search for lower states, in our DFT code, 8 runs (176 atoms): 43 to 138 s each on one H100.", "HSE06 saddle search and single point, in our DFT code, 4 runs (176 atoms): 34 to 70 s each on one H100.", "r²SCAN relaxation and single point, in our DFT code, 4 runs (176 atoms): 248 to 1,235 s each on 8 vCPUs (AMD EPYC, Intel Xeon).", "HSE06 relaxation and single point, in our DFT code, 4 runs (176 atoms): 25 to 31 s each on one H100.", "the whole cell's rough r²SCAN force constants, by finite differences, in our DFT code, 7 runs (176 atoms): 218 to 292 s each on one H100.", "single points in r²SCAN, HSE06, DD-PBE0, HISS, with the search for lower states, in our DFT code, 2 runs (176 atoms): 46 to 83 s each on one H100."]}